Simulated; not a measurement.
{"formula": "LiSb4F13", "space_group": "I-4", "property": "Bader charges", "method": {"name": "r²SCAN, with Bader's analysis of the density", "program": "our DFT code", "known_error": "In our tests on over 100 crystals, our DFT code's and VASP's mean charges of an element differed by 0.01 e in the median, and by about 0.3 e at most, in perchlorates, where our DFT code's match a calculation with all the electrons."}, "notes": ["A Bader charge is not an oxidation state: in a salt it's usually smaller, and in an alloy it also counts how the atoms share the space.", "Our own script averages the atoms' charges, and gives any maximum of the density on a bond between two like atoms of a non-metal or metalloid to those atoms.", "The values leave out spin–orbit coupling.", "The remaining notes are on the crystal's structure and ground state.", "The gap of a halide in r²SCAN is typically 25 to 35% too narrow, by our tests."], "values": {"mean_charges_e": {"Li": 0.95, "Sb": 2.26, "F": -0.77}, "mean_basin_volumes_Å3": {"Li": 4.1, "Sb": 17.2, "F": 14.7}}, "structure": {"cell": {"a": 9.762, "c": 5.544}, "sites": [["Li", "2a", 0, 0, 0], ["Sb", "8g", 0.0301, 0.2841, 0.4957], ["F", "2c", 0, 0.5, 0.25], ["F", "8g", 0.0553, 0.8595, 0.7077], ["F", "8g", 0.106, 0.3711, 0.8932], ["F", "8g", 0.0949, 0.7847, 0.247]], "relaxed_in": "r²SCAN", "starting_structure": "a guess, made by putting other elements into another crystal's structure, and relaxing or resizing it with learned potentials"}, "ground_state": {"method": "r²SCAN", "program": "our DFT code", "energy_above_hull_meV_per_atom": 34, "magnetic_order": "none"}, "run_times": {"this_property": ["Our DFT code, r²SCAN single point with Bader charges (18 atoms, 160 k-points): 14 s on 4 vCPUs (AMD EPYC)."]}}